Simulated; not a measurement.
{"material": "R-3m KErTe₂(0001) on Fdd2 Sr₃As₄(010)", "family": "junctions of semiconductors and insulators", "design": {"substrate": "Sr3As4", "film": "KErTe2", "fit": 1}, "method": "One abrupt interface between two stoichiometric slabs in vacuum, at 0 K, with the film strained to the substrate. Indices are on the axes of each space group's standard setting. Each crystal was relaxed beforehand in r²SCAN+rVV10 in VASP. The learned potential PET-MAD ranked its faces and endings, and with D3 chose the arrangement, and but for magnetic metals and some other magnets set the film's thinning and inner displacements and each slab's far face, which DFT holds as they are. r²SCAN+rVV10 in our DFT code (PAW, 480 eV, dipole correction) relaxed up to 6 Å on each side of the interface, and the same atoms of each slab alone, for up to three pairs of endings. The values are those of the pair with the highest work of separation less the cost of its two cuts, which is the potential's less what the bare slabs gain in DFT. Band edges are those of the unstrained bulk crystals in HSE06, plus any spin–orbit shift from r²SCAN in VASP, lined up by the atoms' potentials in each slab's middle, and followed to the interface along any field there.", "check_against_measurements": {"summary": "The valence offsets were compared with published measurements on 103 pairs, whatever face was measured, and the conduction offsets on 40, many of them derived from measured gaps. They were 0.91 and 0.93 eV off (root mean square). Half of the valence offsets were within 0.38 eV, but 19 missed by over 1 eV, and the worst by 3.9 eV. Sorted afterwards, those with a face that is said to be made neutral by a partly filled plane, or with a warning of a field, did no better than predicting no change, and those with a gap of over 6 eV were about 1.2 eV off. The work and the dipole are unchecked. About a fifth of the library was added after this comparison: most of its magnets, ordered alloys and semimetals, every crystal of over 24 atoms, and those with Pr, Nd or a noble gas.", "properties": {"valence offset": {"bar": "missed, with a mean error in a change of 0.92 eV, against a bar of 0.35 and 1.76 for predicting no change", "least_change_taken_as_resolved": "0.95 eV"}, "conduction offset": {"bar": "missed, with a mean error in a change of 0.70 eV, against a bar of 0.35 and 1.42 for predicting no change", "least_change_taken_as_resolved": "0.95 eV"}}}, "known_limit": "Where our DFT code holds a lanthanide's 4f shell in the core, it uses pslibrary's PAW files with an added f projector. That projector was set by agreement with VASP, so a repeat in VASP isn't wholly independent. Our DFT code often warns that a k-mesh, which is shifted off Γ, lacks the crystal's symmetry. For 107 bulk crystals with that warning, the HSE06 gaps were within 0.1 eV of VASP's. Its effect on the slabs is untested.", "warnings": ["The 4f electrons of Er are held in the core, as for a trivalent atom, by pslibrary's PAW files with an added f projector that was set by agreement with VASP.", "Nothing tests how far the two crystals would react in time, or whether this interface could be grown. Other faces, endings or oxygen contents can give very different values."], "caution": "Some of these results are doubtful; see the notes after them.", "substrate": {"formula": "Sr3As4", "space_group": "Fdd2", "lattice_lengths_A": [14.872, 17.891, 5.984], "face": "(010)", "cells_in_the_ending": 1, "outer_planes_before_relaxing": "SrAs, SrAs₂ at 1.5 Å, SrAs at 2.9 Å", "on_the_relaxed_bare_face": "each element's outermost atom lies at a depth of 0.0 Å for As and 0.1 Å for Sr", "hse06_gap_eV": 1.13, "r2scan_rvv10_gap_without_spin_orbit_coupling_eV": 0.83, "spin_orbit_coupling_included": true, "bare_ionisation_energy_eV": 3.8, "bare_electron_affinity_eV": 2.66}, "film": {"formula": "KErTe2", "space_group": "R-3m", "lattice_lengths_A": [4.428, 4.428, 24.321], "face": "(0001)", "cells_in_the_ending": 2, "outer_planes_before_relaxing": "K, Te₂ at 2.4 Å", "on_the_relaxed_bare_face": "each element's outermost atom lies at a depth of 0.0 Å for K, 2.0 Å for Te and 3.7 Å for Er", "note": "The lattice lengths are the unstrained crystal's, and the bare levels the strained film's.", "hse06_gap_eV": 1.65, "r2scan_rvv10_gap_without_spin_orbit_coupling_eV": 1.6, "spin_orbit_coupling_included": true, "bare_ionisation_energy_eV": 1.68, "bare_electron_affinity_eV": 0.03}, "fit": "8 cells of KErTe₂(0001) on 3 of Sr₃As₄(010), with [1-540] along [103], in 133.5 Å² and 201 atoms; the film is strained by +1.3% and −3.1% in the plane and +0.9% along its normal", "values": {"valence_offset_eV": 0.13, "conduction_offset_eV": 0.64, "work_of_separation_J_per_m2": 0.53, "shortest_distance_across_A": 3.15, "interface_dipole_eV": -1.99, "alignment": "between types I and II, as the two valence edges are nearly level"}, "standard_errors": {}, "definitions": {"valence_offset_eV": "The film's valence edge less the substrate's.", "conduction_offset_eV": "The film's conduction edge less the substrate's.", "work_of_separation_J_per_m2": "The energy to part the interface into two relaxed slabs, with the film still strained.", "shortest_distance_across_A": "The shortest distance between an atom of the substrate and one of the film.", "interface_dipole_eV": "How far joining raises the film's levels against the substrate's, from where a common vacuum level puts them."}, "search": ["the learned potential PET-MAD, with D3's dispersion, relaxed 32 placings, and has a work of separation of 0.58 J/m² for this one", "Sr₃As₄ ends, before relaxing and in one cell of its face, in SrAs, SrAs₂ at 1.5 Å, SrAs at 2.9 Å", "KErTe₂(0001) is made neutral by a partly filled outer plane, and ends, before relaxing and in 2 cells of its face, in K, Te₂ at 2.4 Å", "the potential has no spin, and was given Y in place of Er"], "other_endings": [], "bonding": "shortest distance across 3.15 Å (K–As, the film's atom first); contacts within 1.17 times their covalent radii and 0.7 Å of both atoms' shortest: K–As 6.7 per nm² at 3.15–3.56 Å, K–Sr 2.2 per nm² at 3.49–4.06 Å, Te–Sr 3.7 per nm² at 3.53–3.72 Å", "structure": {"cell_A": [[-8.975, -7.436, 0.0], [8.975, -7.436, 0.0], [0.0, 0.0, 60.48]], "symbols": "Sr As As Sr As As Sr Sr As As Sr As As Sr Sr As As Sr As As Sr Sr As As Sr As As Sr Sr As As Sr As As Sr Sr As As Sr As As Sr Sr As As Sr As As Sr Sr As As Sr As As Sr Sr As As Sr As As Sr Sr As As Sr As As Sr Sr As As Sr As As Sr Sr As As Sr As As Sr Sr As As Sr As As Sr Sr As As Sr As As Sr Sr As As Sr As As Sr K Te Te Er Er Te Te K K Te Te Er Er Te Te K K Te Te Er Er Te Te K K Te Te Er Er Te Te K K Te Te Er Er Te Te K K Te Te Er Er Te Te K K Te Te Er Er Te Te K K Te Te Er Er Te Te K K Te Te Er Er Te Te K K Te Te Er Er Te Te K K Te Te Er Er Te Te K K Te Te Er Er Te Te K", "substrate_atoms": 105, "positions_from_the_learned_potential_A": [[-1.51, -3.5, 7.21], [4.45, -9.9, 7.12], [-0.05, -6.14, 8.33], [-2.99, -7.5, 8.68], [5.95, -8.63, 8.6], [-1.58, -4.99, 9.95], [1.38, -3.74, 10.02], [-0.17, -7.4, 11.53], [-0.12, -1.31, 11.6], [1.51, -5.0, 12.97], [-1.49, -3.72, 13.01], [4.5, -9.88, 13.05], [-0.11, -6.16, 14.44], [8.82, -7.47, 14.49], [1.35, -3.75, 16.0], [-1.61, -2.44, 16.06], [-2.98, -6.16, 17.44], [0.01, -7.44, 17.48], [0.01, -1.28, 17.53], [1.39, -4.99, 18.91], [-1.65, -3.69, 18.97], [2.84, -7.4, 20.47], [5.87, -8.71, 20.53], [-1.48, -5.0, 21.91], [-4.48, -3.72, 21.96], [-1.48, -2.44, 22.0], [-3.13, -6.13, 23.34], [5.79, -7.52, 23.47], [-1.64, -3.72, 25.0], [4.37, -9.95, 25.2], [-0.0, -6.22, 26.39], [-3.01, -7.38, 26.13], [5.92, -8.79, 26.78], [-1.59, -5.07, 27.82], [1.41, -4.11, 28.59], [-4.5, -10.94, 7.21], [1.46, -2.46, 7.12], [5.94, -6.14, 8.33], [2.99, -7.5, 8.68], [-6.02, -8.63, 8.6], [4.4, -4.99, 9.95], [-1.61, -11.17, 10.02], [5.81, -7.4, 11.53], [-3.12, -8.74, 11.6], [-1.48, -12.43, 12.97], [-4.48, -11.15, 13.01], [1.51, -2.44, 13.05], [5.87, -6.16, 14.44], [-3.14, -7.47, 14.49], [-1.65, -11.19, 16.0], [-4.6, -9.88, 16.06], [3.01, -6.16, 17.44], [5.99, -7.44, 17.48], [-2.98, -8.71, 17.53], [-1.61, -12.43, 18.91], [4.34, -3.69, 18.97], [8.82, -7.4, 20.47], [-6.09, -8.71, 20.53], [4.5, -5.0, 21.91], [1.5, -3.72, 21.96], [-4.47, -9.88, 22.0], [2.86, -6.16, 23.31], [-6.18, -7.53, 23.43], [4.34, -3.73, 24.98], [1.36, -2.57, 25.06], [5.97, -6.3, 26.47], [2.95, -7.3, 26.09], [-6.08, -8.86, 26.6], [4.4, -4.98, 27.81], [-1.54, -11.38, 28.07], [1.48, -10.94, 7.21], [-1.53, -9.9, 7.12], [-6.03, -6.14, 8.33], [0.0, -0.06, 8.68], [-0.03, -8.63, 8.6], [1.41, -12.43, 9.95], [4.38, -11.17, 10.02], [-6.16, -7.4, 11.53], [2.87, -8.74, 11.6], [-4.47, -5.0, 12.97], [1.5, -11.15, 13.01], [-1.48, -9.88, 13.05], [-6.09, -6.16, 14.44], [2.84, -7.47, 14.49], [4.34, -11.19, 16.0], [1.39, -9.88, 16.06], [0.01, -13.59, 17.44], [-5.98, -7.44, 17.48], [3.01, -8.71, 17.53], [-4.6, -4.99, 18.91], [1.35, -11.12, 18.97], [-3.14, -7.4, 20.47], [-0.11, -8.71, 20.53], [1.51, -12.43, 21.91], [-1.49, -11.15, 21.96], [1.51, -9.88, 22.0], [-0.14, -13.57, 23.32], [-0.19, -7.5, 23.44], [1.38, -11.18, 25.0], [-1.59, -9.99, 25.1], [-6.0, -6.32, 26.34], [-0.01, -14.83, 26.06], [-0.02, -8.76, 26.59], [1.4, -12.65, 27.85], [-4.57, -4.01, 28.13], [8.12, -7.91, 53.36], [-0.85, -12.78, 51.36], [5.88, -9.15, 51.35], [-0.86, -2.89, 49.58], [5.87, -6.58, 49.62], [8.12, -7.81, 47.86], [-3.1, -11.53, 47.86], [5.88, -9.07, 45.49], [-0.86, -12.79, 45.49], [5.88, -6.61, 43.12], [-0.86, -2.89, 43.12], [-3.1, -4.11, 41.4], [8.12, -7.83, 41.4], [5.88, -9.05, 39.68], [-0.86, -12.77, 39.68], [-0.86, -2.87, 37.31], [5.88, -6.59, 37.31], [8.12, -7.85, 34.94], [-3.1, -4.13, 34.94], [-0.84, -12.76, 33.25], [5.92, -9.07, 33.17], [-0.81, -2.9, 31.38], [5.93, -6.48, 31.57], [8.03, -7.73, 29.39], [3.63, -7.91, 53.36], [3.64, -5.34, 51.36], [1.39, -9.15, 51.35], [3.63, -10.33, 49.58], [1.39, -6.58, 49.62], [3.63, -7.81, 47.86], [1.39, -4.09, 47.86], [1.39, -9.07, 45.49], [3.63, -5.35, 45.49], [1.39, -6.61, 43.12], [3.63, -10.32, 43.12], [1.39, -11.55, 41.4], [3.63, -7.83, 41.4], [1.39, -9.05, 39.68], [3.63, -5.33, 39.68], [3.63, -10.31, 37.31], [1.39, -6.59, 37.31], [3.63, -7.85, 34.94], [1.39, -11.56, 34.94], [3.65, -5.31, 33.23], [1.39, -9.07, 33.14], [3.66, -10.33, 31.38], [1.45, -6.46, 31.44], [3.87, -7.67, 29.47], [-5.34, -7.91, 53.36], [-5.34, -5.34, 51.36], [1.39, -1.72, 51.35], [-5.34, -10.33, 49.58], [-7.59, -6.58, 49.62], [-5.34, -7.81, 47.86], [1.39, -11.53, 47.86], [1.39, -1.63, 45.49], [-5.34, -5.35, 45.49], [-7.59, -6.61, 43.12], [-5.34, -10.32, 43.12], [1.39, -4.11, 41.4], [-5.34, -7.83, 41.4], [1.39, -1.61, 39.68], [-5.34, -5.33, 39.68], [-5.34, -10.31, 37.31], [-7.59, -6.59, 37.31], [-5.34, -7.85, 34.94], [1.39, -4.13, 34.94], [-5.36, -5.35, 33.22], [1.39, -1.64, 33.19], [-5.4, -10.33, 31.37], [-7.64, -6.52, 31.59], [-5.53, -7.63, 29.44], [-0.85, -7.91, 53.36], [-0.85, -5.34, 51.36], [-3.1, -9.15, 51.35], [-0.86, -10.33, 49.58], [-3.1, -6.58, 49.62], [-0.86, -7.81, 47.86], [-3.1, -4.09, 47.86], [-3.1, -9.07, 45.49], [-0.86, -5.35, 45.49], [-3.1, -6.61, 43.12], [-0.86, -10.32, 43.12], [-3.1, -11.55, 41.4], [-0.86, -7.83, 41.4], [-3.1, -9.05, 39.68], [-0.86, -5.33, 39.68], [-0.86, -10.31, 37.31], [-3.1, -6.59, 37.31], [-0.86, -7.85, 34.94], [-3.1, -11.56, 34.94], [-0.87, -5.33, 33.2], [-3.14, -9.07, 33.14], [-0.88, -10.33, 31.38], [-3.15, -6.5, 31.49], [-0.8, -7.63, 29.5]], "relaxed_positions_A": [[-1.51, -3.5, 7.21], [4.45, -9.9, 7.12], [-0.05, -6.14, 8.33], [-2.99, -7.5, 8.68], [5.95, -8.63, 8.6], [-1.58, -4.99, 9.95], [1.38, -3.74, 10.02], [-0.17, -7.4, 11.53], [-0.12, -1.31, 11.6], [1.51, -5.0, 12.97], [-1.49, -3.72, 13.01], [4.5, -9.88, 13.05], [-0.11, -6.16, 14.44], [8.82, -7.47, 14.49], [1.35, -3.75, 16.0], [-1.61, -2.44, 16.06], [-2.98, -6.16, 17.44], [0.01, -7.44, 17.48], [0.01, -1.28, 17.53], [1.39, -4.99, 18.91], [-1.65, -3.69, 18.97], [2.84, -7.4, 20.47], [5.87, -8.71, 20.53], [-1.48, -5.0, 21.91], [-4.48, -3.72, 21.96], [-1.48, -2.44, 22.0], [-3.12, -6.14, 23.34], [5.79, -7.53, 23.47], [-1.63, -3.73, 25.0], [4.39, -9.96, 25.18], [0.03, -6.23, 26.39], [-2.99, -7.38, 26.16], [5.91, -8.8, 26.78], [-1.55, -5.04, 27.82], [1.41, -4.17, 28.71], [-4.5, -10.94, 7.21], [1.46, -2.46, 7.12], [5.94, -6.14, 8.33], [2.99, -7.5, 8.68], [-6.02, -8.63, 8.6], [4.4, -4.99, 9.95], [-1.61, -11.17, 10.02], [5.81, -7.4, 11.53], [-3.12, -8.74, 11.6], [-1.48, -12.43, 12.97], [-4.48, -11.15, 13.01], [1.51, -2.44, 13.05], [5.87, -6.16, 14.44], [-3.14, -7.47, 14.49], [-1.65, -11.19, 16.0], [-4.6, -9.88, 16.06], [3.01, -6.16, 17.44], [5.99, -7.44, 17.48], [-2.98, -8.71, 17.53], [-1.61, -12.43, 18.91], [4.34, -3.69, 18.97], [8.82, -7.4, 20.47], [-6.09, -8.71, 20.53], [4.5, -5.0, 21.91], [1.5, -3.72, 21.96], [-4.47, -9.88, 22.0], [2.87, -6.16, 23.32], [-6.17, -7.52, 23.42], [4.31, -3.73, 24.98], [1.35, -2.52, 24.97], [5.97, -6.3, 26.46], [2.97, -7.31, 26.12], [-6.15, -8.88, 26.61], [4.41, -4.96, 27.81], [-1.54, -11.38, 28.08], [1.48, -10.94, 7.21], [-1.53, -9.9, 7.12], [-6.03, -6.14, 8.33], [0.0, -0.06, 8.68], [-0.03, -8.63, 8.6], [1.41, -12.43, 9.95], [4.38, -11.17, 10.02], [-6.16, -7.4, 11.53], [2.87, -8.74, 11.6], [-4.47, -5.0, 12.97], [1.5, -11.15, 13.01], [-1.48, -9.88, 13.05], [-6.09, -6.16, 14.44], [2.84, -7.47, 14.49], [4.34, -11.19, 16.0], [1.39, -9.88, 16.06], [0.01, -13.59, 17.44], [-5.98, -7.44, 17.48], [3.01, -8.71, 17.53], [-4.6, -4.99, 18.91], [1.35, -11.12, 18.97], [-3.14, -7.4, 20.47], [-0.11, -8.71, 20.53], [1.51, -12.43, 21.91], [-1.49, -11.15, 21.96], [1.51, -9.88, 22.0], [-0.14, -13.57, 23.32], [-0.19, -7.52, 23.45], [1.37, -11.19, 25.0], [-1.61, -9.99, 25.09], [-5.98, -6.33, 26.34], [0.0, -14.83, 26.08], [-0.04, -8.78, 26.59], [1.43, -12.62, 27.84], [-4.56, -4.02, 28.15], [8.12, -7.91, 53.32], [-0.85, -12.78, 51.31], [5.88, -9.16, 51.3], [-0.86, -2.9, 49.53], [5.87, -6.59, 49.57], [8.12, -7.82, 47.81], [-3.1, -11.53, 47.81], [5.88, -9.07, 45.44], [-0.86, -12.79, 45.44], [5.88, -6.61, 43.07], [-0.86, -2.89, 43.07], [-3.1, -4.12, 41.35], [8.12, -7.83, 41.35], [5.88, -9.06, 39.63], [-0.86, -12.77, 39.63], [-0.86, -2.88, 37.26], [5.88, -6.59, 37.26], [8.12, -7.85, 34.9], [-3.1, -4.13, 34.9], [-0.85, -12.77, 33.24], [5.91, -9.07, 33.17], [-0.81, -2.9, 31.41], [5.92, -6.48, 31.58], [8.03, -7.73, 29.42], [3.63, -7.91, 53.32], [3.64, -5.34, 51.31], [1.39, -9.16, 51.3], [3.63, -10.33, 49.53], [1.39, -6.59, 49.57], [3.63, -7.82, 47.81], [1.39, -4.1, 47.81], [1.39, -9.07, 45.44], [3.63, -5.35, 45.44], [1.39, -6.61, 43.07], [3.63, -10.33, 43.07], [1.39, -11.55, 41.35], [3.63, -7.83, 41.35], [1.39, -9.06, 39.63], [3.63, -5.34, 39.63], [3.63, -10.31, 37.26], [1.39, -6.59, 37.26], [3.63, -7.85, 34.9], [1.39, -11.57, 34.9], [3.65, -5.31, 33.22], [1.39, -9.08, 33.14], [3.65, -10.33, 31.4], [1.44, -6.47, 31.47], [3.87, -7.68, 29.48], [-5.34, -7.91, 53.32], [-5.34, -5.34, 51.31], [1.39, -1.72, 51.3], [-5.34, -10.33, 49.53], [-7.59, -6.59, 49.57], [-5.34, -7.82, 47.81], [1.39, -11.53, 47.81], [1.39, -1.64, 45.44], [-5.34, -5.35, 45.44], [-7.59, -6.61, 43.07], [-5.34, -10.33, 43.07], [1.39, -4.12, 41.35], [-5.34, -7.83, 41.35], [1.39, -1.62, 39.63], [-5.34, -5.34, 39.63], [-5.34, -10.31, 37.26], [-7.59, -6.59, 37.26], [-5.34, -7.85, 34.9], [1.39, -4.13, 34.9], [-5.36, -5.35, 33.21], [1.39, -1.63, 33.18], [-5.39, -10.32, 31.4], [-7.64, -6.52, 31.6], [-5.54, -7.61, 29.44], [-0.85, -7.91, 53.32], [-0.85, -5.34, 51.31], [-3.1, -9.16, 51.3], [-0.86, -10.33, 49.53], [-3.1, -6.59, 49.57], [-0.86, -7.82, 47.81], [-3.1, -4.1, 47.81], [-3.1, -9.07, 45.44], [-0.86, -5.35, 45.44], [-3.1, -6.61, 43.07], [-0.86, -10.33, 43.07], [-3.1, -11.55, 41.35], [-0.86, -7.83, 41.35], [-3.1, -9.06, 39.63], [-0.86, -5.34, 39.63], [-0.86, -10.31, 37.26], [-3.1, -6.59, 37.26], [-0.86, -7.85, 34.9], [-3.1, -11.57, 34.9], [-0.87, -5.33, 33.21], [-3.13, -9.07, 33.13], [-0.87, -10.33, 31.4], [-3.15, -6.5, 31.51], [-0.81, -7.63, 29.5]], "largest_force_eV_per_A": 0.03}, "notes_on_the_results": {"warnings": ["KErTe₂'s bare levels, and so the dipole, are those of its partly filled plane, and may be far from a real surface's. So may the line-up, where the crystals hardly bond."]}, "run_times": ["structure search with the learned potential PET-MAD and D3 (201 atoms): 243 s on 16 vCPUs (AMD EPYC).", "r²SCAN+rVV10 potentials and edges of a bulk crystal in our DFT code, 2 runs (4 to 14 atoms): 7 to 22 s each on 16 vCPUs (AMD EPYC).", "HSE06 band edges of a bulk crystal in our DFT code (14 atoms): 25 s on 16 vCPUs (AMD EPYC).", "HSE06 band edges of a bulk crystal in our DFT code (4 atoms): 27 s on 16 vCPUs (AMD EPYC).", "r²SCAN+rVV10 relaxation of a slab in our DFT code, 3 runs (96 to 201 atoms): 122 to 2,757 s each on 16 vCPUs (AMD EPYC, Intel Xeon).", "r²SCAN+rVV10 single point of a slab in our DFT code, 3 runs (96 to 201 atoms): 42 to 382 s each on 16 vCPUs (AMD EPYC)."]}